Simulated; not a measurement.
{"material": "Fm-3m HfO₂(110) on P-4m2 InGaP₂(100) [zincblende (110)]", "family": "junctions of semiconductors and insulators", "design": {"substrate": "InGaP2", "film": "HfO2 Fm-3m", "fit": 1}, "method": "One abrupt interface between two stoichiometric slabs in vacuum, at 0 K, with the film strained to the substrate. Indices are on the axes of each space group's standard setting. Each crystal was relaxed beforehand in r²SCAN+rVV10 in VASP. The learned potential PET-MAD ranked its faces and endings, and with D3 chose the arrangement, and but for magnetic metals and some other magnets set the film's thinning and inner displacements and each slab's far face, which DFT holds as they are. r²SCAN+rVV10 in our DFT code (PAW, 480 eV, dipole correction) relaxed up to 6 Å on each side of the interface, and the same atoms of each slab alone, for up to three pairs of endings. The values are those of the pair with the highest work of separation less the cost of its two cuts, which is the potential's less what the bare slabs gain in DFT. Band edges are those of the unstrained bulk crystals in HSE06, plus any spin–orbit shift from r²SCAN in VASP, lined up by the atoms' potentials in each slab's middle, and followed to the interface along any field there.", "check_against_measurements": {"summary": "The valence offsets were compared with published measurements on 103 pairs, whatever face was measured, and the conduction offsets on 40, many of them derived from measured gaps. They were 0.91 and 0.93 eV off (root mean square). Half of the valence offsets were within 0.38 eV, but 19 missed by over 1 eV, and the worst by 3.9 eV. Sorted afterwards, those with a face that is said to be made neutral by a partly filled plane, or with a warning of a field, did no better than predicting no change, and those with a gap of over 6 eV were about 1.2 eV off. The work and the dipole are unchecked. About a fifth of the library was added after this comparison: most of its magnets, ordered alloys and semimetals, every crystal of over 24 atoms, and those with Pr, Nd or a noble gas.", "properties": {"valence offset": {"bar": "missed, with a mean error in a change of 0.92 eV, against a bar of 0.35 and 1.76 for predicting no change", "least_change_taken_as_resolved": "0.95 eV"}, "conduction offset": {"bar": "missed, with a mean error in a change of 0.70 eV, against a bar of 0.35 and 1.42 for predicting no change", "least_change_taken_as_resolved": "0.95 eV"}}}, "known_limit": "Our DFT code often warns that a k-mesh, which is shifted off Γ, lacks the crystal's symmetry. For 107 bulk crystals with that warning, the HSE06 gaps were within 0.1 eV of VASP's. Its effect on the slabs is untested.", "warnings": ["Under this face, InGaP₂'s ordered cell has planes with unlike shares of In and Ga, where a random alloy's are alike. So its bare levels and the values belong to this ordering and ending, and needn't be the alloy's.", "InGaP₂ is a small ordered cell, which stands for a crystal whose mixed atoms are usually disordered. Its gap and band edges may differ from a random one's by a few tenths of an eV.", "Nothing tests how far the two crystals would react in time, or whether this interface could be grown. Other faces, endings or oxygen contents can give very different values."], "caution": "Some of these results are doubtful; see the notes after them.", "substrate": {"formula": "InGaP2", "space_group": "P-4m2", "lattice_lengths_A": [3.985, 3.985, 5.709], "face": "(100)", "cells_in_the_ending": 1, "outer_planes_before_relaxing": "GaP, InP at 2.0 Å", "on_the_relaxed_bare_face": "each element's outermost atom lies at a depth of 0.0 Å for P, 0.7 Å for Ga and 2.1 Å for In", "hse06_gap_eV": 1.78, "r2scan_rvv10_gap_without_spin_orbit_coupling_eV": 1.39, "spin_orbit_coupling_included": true, "bare_ionisation_energy_eV": 5.76, "bare_electron_affinity_eV": 3.98}, "film": {"formula": "HfO2", "space_group": "Fm-3m", "lattice_lengths_A": [5.038, 5.038, 5.038], "face": "(110)", "cells_in_the_ending": 1, "outer_planes_before_relaxing": "HfO₂, HfO₂ at 1.8 Å", "on_the_relaxed_bare_face": "each element's outermost atom lies at a depth of 0.0 Å for O and 0.8 Å for Hf", "note": "The lattice lengths are the unstrained crystal's, and the bare levels the strained film's.", "hse06_gap_eV": 5.43, "r2scan_rvv10_gap_without_spin_orbit_coupling_eV": 4.29, "spin_orbit_coupling_included": true, "bare_ionisation_energy_eV": 7.34, "bare_electron_affinity_eV": 1.91}, "fit": "4 cells of HfO₂(110) on 3 of InGaP₂(100), with [1-10] along [011], in 68.2 Å² and 204 atoms; the film is strained by −1.9% and −3.1% in the plane and +2.4% along its normal", "values": {"valence_offset_eV": -2.22, "conduction_offset_eV": 1.43, "work_of_separation_J_per_m2": 0.85, "shortest_distance_across_A": 1.8, "interface_dipole_eV": -0.64, "alignment": "straddling (type I), with the lower conduction edge in InGaP₂ and the higher valence edge in InGaP₂"}, "standard_errors": {"valence_offset_eV": 0.26, "conduction_offset_eV": 0.26, "interface_dipole_eV": 0.09, "shortest_distance_across_A": 0.15}, "definitions": {"valence_offset_eV": "The film's valence edge less the substrate's.", "conduction_offset_eV": "The film's conduction edge less the substrate's.", "work_of_separation_J_per_m2": "The energy to part the interface into two relaxed slabs, with the film still strained.", "shortest_distance_across_A": "The shortest distance between an atom of the substrate and one of the film.", "interface_dipole_eV": "How far joining raises the film's levels against the substrate's, from where a common vacuum level puts them.", "standard_errors": "Rough allowances for tied endings, a field in a slab, charge in r²SCAN's bands or a semimetal's gap on the k-mesh. They aren't statistical, and leave out the method's own error."}, "search": ["the learned potential PET-MAD, with D3's dispersion, relaxed 32 placings of 2 pairs of endings, and has a work of separation of 0.87 J/m² for this one", "InGaP₂ ends, before relaxing and in one cell of its face, in GaP, InP at 2.0 Å", "HfO₂ ends, before relaxing and in one cell of its face, in HfO₂, HfO₂ at 1.8 Å", "InGaP₂'s indices are on its ordered cell's axes, and its (100) is the (110) face of its parent zincblende"], "other_endings": ["in the same DFT with InGaP₂ ending in InP, GaP at 2.0 Å, which ranks 0.01 J/m² behind: valence offset −2.74 eV, conduction offset +0.91 eV, dipole −0.81 eV and work of separation 0.84 J/m², with a bare ionisation energy of 5.42 eV for InGaP₂ and O–In nearest across (its joined cell's furthest atom, of O, moved 1.47 Å; less sure, for a rearranged joined cell and the start of a reaction or of mixing)", "another pair of endings ties with the first, in this ranking or in the potential's alone, so its values could have come first"], "bonding": "shortest distance across 1.80 Å (O–Ga, the film's atom first); contacts within 1.17 times their covalent radii and 0.7 Å of both atoms' shortest: O–Ga 1.5 per nm² at 1.80 Å, Hf–P 2.9 per nm² at 2.85–3.03 Å", "structure": {"cell_A": [[3.985, 5.709, 0.0], [-7.969, 5.709, 0.0], [0.0, 0.0, 57.6]], "symbols": "In P Ga P In P Ga P In P Ga P In P Ga P In P Ga P In P Ga P In P Ga P In P Ga P In P Ga P In P Ga P In P Ga P In P Ga P In P Ga P In P Ga P In P Ga P In P Ga P In P Ga P In P Ga P Hf O O Hf O O Hf O O Hf O O Hf O O Hf O O Hf O O Hf O O Hf O O Hf O O Hf O O Hf O O Hf O O Hf O O Hf O O Hf O O Hf O O Hf O O Hf O O Hf O O Hf O O Hf O O Hf O O Hf O O Hf O O Hf O O Hf O O Hf O O Hf O O Hf O O Hf O O Hf O O Hf O O Hf O O Hf O O Hf O O Hf O O Hf O O Hf O O Hf O O Hf O O Hf O O Hf O O Hf O O", "substrate_atoms": 72, "positions_from_the_learned_potential_A": [[-3.99, 5.31, 7.71], [-2.0, 9.66, 7.14], [-1.99, 8.55, 9.25], [-3.98, 7.24, 9.28], [-3.98, 5.7, 11.31], [-1.99, 9.84, 11.28], [-1.99, 8.56, 13.28], [-3.98, 7.26, 13.28], [-3.98, 5.71, 15.28], [-1.99, 9.87, 15.28], [-1.99, 8.56, 17.27], [-3.98, 7.26, 17.27], [-3.98, 5.71, 19.26], [-1.99, 9.87, 19.26], [-1.99, 8.56, 21.25], [-3.98, 7.26, 21.25], [-3.98, 5.71, 23.25], [-1.99, 9.87, 23.25], [-1.99, 8.53, 25.19], [-3.99, 7.23, 25.25], [-3.95, 5.68, 27.31], [-2.0, 9.88, 27.15], [-2.06, 8.23, 28.78], [-4.03, 7.16, 29.39], [-3.99, 11.01, 7.71], [1.99, 3.95, 7.14], [-5.98, 8.55, 9.25], [0.0, 1.53, 9.28], [-3.98, 11.41, 11.31], [1.99, 4.13, 11.28], [1.99, 2.85, 13.28], [-0.0, 1.55, 13.28], [0.0, 0.0, 15.28], [1.99, 4.16, 15.28], [1.99, 2.85, 17.27], [-0.0, 1.55, 17.27], [0.0, 0.0, 19.26], [1.99, 4.16, 19.26], [1.99, 2.85, 21.25], [-0.0, 1.55, 21.25], [0.0, 0.0, 23.25], [1.99, 4.16, 23.25], [-5.97, 8.56, 25.2], [0.01, 1.53, 25.26], [-7.93, 5.77, 27.37], [2.01, 4.27, 27.13], [-5.94, 8.26, 28.66], [0.1, 1.54, 29.43], [-0.01, 5.31, 7.71], [-2.0, 3.95, 7.14], [-1.99, 2.84, 9.25], [0.0, 7.24, 9.28], [0.0, 5.7, 11.31], [-1.99, 4.13, 11.28], [-1.99, 2.85, 13.28], [-0.0, 7.26, 13.28], [0.0, 5.71, 15.28], [-1.99, 4.16, 15.28], [-1.99, 2.85, 17.27], [-0.0, 7.26, 17.27], [0.0, 5.71, 19.26], [-1.99, 4.16, 19.26], [-1.99, 2.85, 21.25], [-0.0, 7.26, 21.25], [0.0, 5.71, 23.25], [-1.99, 4.16, 23.25], [-2.0, 2.82, 25.2], [-0.0, 7.2, 25.3], [-0.06, 5.69, 27.42], [-2.0, 4.11, 27.15], [-1.99, 2.76, 29.09], [-0.06, 7.22, 29.46], [-0.46, 7.27, 50.2], [-0.47, 5.14, 50.45], [1.55, 3.68, 50.46], [0.53, 4.42, 48.74], [2.53, 5.14, 48.58], [-1.47, 3.71, 48.58], [-2.45, 4.41, 46.7], [-0.43, 5.11, 46.77], [1.53, 3.7, 46.76], [0.54, 4.41, 44.94], [0.56, 2.27, 44.94], [0.52, 6.56, 44.94], [-2.45, 4.41, 43.11], [-0.44, 5.12, 43.11], [1.52, 3.71, 43.11], [0.54, 4.41, 41.29], [0.56, 2.27, 41.29], [-1.47, 3.71, 41.29], [-2.45, 4.41, 39.47], [-0.44, 5.12, 39.47], [1.52, 3.71, 39.47], [0.54, 4.41, 37.64], [0.56, 2.27, 37.65], [-1.47, 3.71, 37.64], [-2.48, 4.45, 35.81], [-0.41, 5.1, 35.61], [1.58, 3.64, 35.95], [0.43, 4.45, 33.76], [0.54, 2.4, 34.01], [-1.67, 3.58, 33.75], [-2.5, 4.64, 32.15], [-0.53, 5.28, 32.25], [1.46, 3.77, 32.01], [-4.45, 10.13, 50.2], [-4.45, 8.0, 50.45], [-2.44, 6.54, 50.46], [-3.45, 7.27, 48.74], [-1.45, 7.99, 48.58], [-5.46, 6.56, 48.58], [-6.43, 7.27, 46.7], [-4.41, 7.97, 46.77], [-2.46, 6.55, 46.76], [-3.45, 7.27, 44.94], [-3.43, 5.12, 44.94], [-3.46, 9.42, 44.94], [-6.44, 7.27, 43.11], [-4.42, 7.98, 43.11], [-2.47, 6.56, 43.11], [-3.45, 7.27, 41.29], [-3.43, 5.12, 41.29], [-5.46, 6.56, 41.29], [-6.44, 7.27, 39.47], [-4.42, 7.98, 39.47], [-2.47, 6.56, 39.47], [-3.45, 7.27, 37.64], [-3.43, 5.12, 37.65], [-5.46, 6.56, 37.64], [-6.4, 7.27, 35.88], [-4.37, 7.92, 35.75], [-2.39, 6.51, 35.96], [-3.6, 7.35, 33.82], [-3.49, 5.3, 34.03], [-5.63, 6.55, 33.94], [-6.6, 7.32, 32.26], [-4.59, 8.09, 32.24], [-2.57, 6.68, 32.02], [-2.46, 4.42, 50.2], [-2.46, 2.29, 50.45], [-0.44, 0.83, 50.46], [-1.46, 1.56, 48.74], [0.54, 2.28, 48.58], [0.52, 6.56, 48.58], [-0.46, 7.27, 46.7], [-2.42, 2.26, 46.77], [-0.47, 0.84, 46.76], [-1.45, 1.56, 44.94], [2.55, 5.12, 44.94], [-1.47, 3.71, 44.94], [-0.46, 7.27, 43.11], [-2.43, 2.27, 43.11], [-0.48, 0.85, 43.11], [-1.45, 1.56, 41.29], [2.55, 5.12, 41.29], [0.52, 6.56, 41.29], [-0.46, 7.27, 39.47], [-2.43, 2.27, 39.47], [-0.48, 0.85, 39.47], [-1.45, 1.56, 37.64], [2.55, 5.12, 37.65], [0.52, 6.56, 37.64], [-0.49, 7.28, 35.83], [-2.39, 2.26, 35.88], [-0.42, 0.81, 35.79], [-1.42, 1.55, 34.13], [2.38, 5.09, 34.08], [0.57, 6.85, 33.81], [-0.68, 7.29, 32.25], [-2.15, 3.96, 30.41], [-0.71, 0.95, 32.29], [-6.44, 7.27, 50.2], [-6.45, 5.14, 50.45], [-4.43, 3.68, 50.46], [-5.44, 4.42, 48.74], [-3.45, 5.14, 48.58], [-3.47, 9.42, 48.58], [-4.44, 10.12, 46.7], [-6.4, 5.11, 46.77], [-4.45, 3.7, 46.76], [-5.44, 4.41, 44.94], [-1.44, 7.98, 44.94], [-5.46, 6.56, 44.94], [-4.44, 10.12, 43.11], [-6.42, 5.12, 43.11], [-4.46, 3.71, 43.11], [-5.44, 4.41, 41.29], [-1.44, 7.98, 41.29], [-3.46, 9.42, 41.29], [-4.44, 10.12, 39.47], [-6.42, 5.12, 39.47], [-4.46, 3.71, 39.47], [-5.44, 4.41, 37.64], [-1.44, 7.98, 37.65], [-3.46, 9.42, 37.64], [-4.45, 10.08, 35.89], [-6.36, 5.09, 35.84], [-4.42, 3.67, 35.72], [-5.46, 4.44, 33.88], [-1.62, 7.96, 34.0], [-3.52, 9.55, 34.01], [-4.56, 10.22, 32.4], [-6.57, 5.17, 32.06], [-4.31, 3.6, 32.26]], "relaxed_positions_A": [[-3.99, 5.31, 7.71], [-2.0, 9.66, 7.14], [-1.99, 8.55, 9.25], [-3.98, 7.24, 9.28], [-3.98, 5.7, 11.31], [-1.99, 9.84, 11.28], [-1.99, 8.56, 13.28], [-3.98, 7.26, 13.28], [-3.98, 5.71, 15.28], [-1.99, 9.87, 15.28], [-1.99, 8.56, 17.27], [-3.98, 7.26, 17.27], [-3.98, 5.71, 19.26], [-1.99, 9.87, 19.26], [-1.99, 8.56, 21.25], [-3.98, 7.26, 21.25], [-3.98, 5.71, 23.25], [-1.99, 9.87, 23.25], [-1.98, 8.53, 25.19], [-3.98, 7.24, 25.26], [-3.93, 5.7, 27.3], [-1.97, 9.89, 27.15], [-2.02, 8.23, 28.78], [-4.01, 7.16, 29.4], [-3.99, 11.01, 7.71], [1.99, 3.95, 7.14], [-5.98, 8.55, 9.25], [0.0, 1.53, 9.28], [-3.98, 11.41, 11.31], [1.99, 4.13, 11.28], [1.99, 2.85, 13.28], [0.0, 1.55, 13.28], [0.0, 0.0, 15.28], [1.99, 4.16, 15.28], [1.99, 2.85, 17.27], [0.0, 1.55, 17.27], [0.0, 0.0, 19.26], [1.99, 4.16, 19.26], [1.99, 2.85, 21.25], [0.0, 1.55, 21.25], [0.0, 0.0, 23.25], [1.99, 4.16, 23.25], [-5.96, 8.57, 25.2], [0.02, 1.53, 25.28], [-7.89, 5.78, 27.38], [2.03, 4.29, 27.13], [-5.9, 8.28, 28.65], [0.15, 1.56, 29.45], [-0.01, 5.31, 7.71], [-2.0, 3.95, 7.14], [-1.99, 2.84, 9.25], [0.0, 7.24, 9.28], [0.0, 5.7, 11.31], [-1.99, 4.13, 11.28], [-1.99, 2.85, 13.28], [0.0, 7.26, 13.28], [0.0, 5.71, 15.28], [-1.99, 4.16, 15.28], [-1.99, 2.85, 17.27], [0.0, 7.26, 17.27], [0.0, 5.71, 19.26], [-1.99, 4.16, 19.26], [-1.99, 2.85, 21.25], [0.0, 7.26, 21.25], [0.0, 5.71, 23.25], [-1.99, 4.16, 23.25], [-1.99, 2.83, 25.2], [0.0, 7.21, 25.31], [-0.06, 5.7, 27.42], [-1.98, 4.11, 27.16], [-1.96, 2.75, 29.09], [-0.03, 7.22, 29.49], [-0.48, 7.26, 50.2], [-0.49, 5.13, 50.46], [1.53, 3.67, 50.46], [0.51, 4.4, 48.75], [2.51, 5.12, 48.59], [-1.49, 3.7, 48.58], [-2.47, 4.4, 46.7], [-0.45, 5.1, 46.77], [1.51, 3.68, 46.77], [0.52, 4.4, 44.94], [0.54, 2.25, 44.94], [0.5, 6.55, 44.94], [-2.47, 4.4, 43.12], [-0.46, 5.11, 43.12], [1.5, 3.69, 43.12], [0.52, 4.4, 41.3], [0.54, 2.25, 41.3], [-1.49, 3.69, 41.3], [-2.47, 4.4, 39.47], [-0.46, 5.11, 39.47], [1.5, 3.69, 39.47], [0.52, 4.4, 37.65], [0.54, 2.25, 37.65], [-1.49, 3.69, 37.65], [-2.49, 4.44, 35.8], [-0.4, 5.07, 35.62], [1.59, 3.61, 35.97], [0.4, 4.45, 33.75], [0.51, 2.4, 34.02], [-1.71, 3.57, 33.76], [-2.54, 4.64, 32.15], [-0.58, 5.29, 32.27], [1.4, 3.78, 32.0], [-4.47, 10.11, 50.2], [-4.47, 7.99, 50.46], [-2.46, 6.52, 50.46], [-3.47, 7.26, 48.75], [-1.47, 7.98, 48.59], [-5.48, 6.55, 48.58], [-6.45, 7.25, 46.7], [-4.43, 7.96, 46.77], [-2.48, 6.54, 46.77], [-3.47, 7.26, 44.94], [-3.45, 5.11, 44.94], [-3.48, 9.4, 44.94], [-6.45, 7.26, 43.12], [-4.44, 7.96, 43.12], [-2.49, 6.55, 43.12], [-3.47, 7.26, 41.3], [-3.45, 5.11, 41.3], [-5.48, 6.55, 41.3], [-6.45, 7.26, 39.47], [-4.44, 7.96, 39.47], [-2.49, 6.55, 39.47], [-3.47, 7.26, 37.65], [-3.45, 5.11, 37.65], [-5.48, 6.55, 37.65], [-6.41, 7.26, 35.87], [-4.37, 7.89, 35.75], [-2.38, 6.48, 35.98], [-3.64, 7.35, 33.8], [-3.52, 5.31, 34.05], [-5.67, 6.54, 33.93], [-6.66, 7.31, 32.24], [-4.65, 8.1, 32.23], [-2.6, 6.69, 32.02], [-2.47, 4.4, 50.2], [-2.48, 2.28, 50.46], [-0.46, 0.81, 50.46], [-1.48, 1.55, 48.75], [0.52, 2.27, 48.59], [0.5, 6.55, 48.58], [-0.47, 7.25, 46.7], [-2.44, 2.25, 46.77], [-0.48, 0.83, 46.77], [-1.47, 1.55, 44.94], [2.53, 5.11, 44.94], [-1.49, 3.69, 44.94], [-0.48, 7.26, 43.12], [-2.45, 2.25, 43.12], [-0.5, 0.84, 43.12], [-1.47, 1.55, 41.3], [2.53, 5.11, 41.3], [0.5, 6.55, 41.3], [-0.48, 7.26, 39.47], [-2.45, 2.25, 39.47], [-0.5, 0.84, 39.47], [-1.47, 1.55, 37.65], [2.53, 5.11, 37.65], [0.5, 6.55, 37.65], [-0.5, 7.27, 35.81], [-2.39, 2.23, 35.89], [-0.42, 0.79, 35.79], [-1.44, 1.54, 34.14], [2.35, 5.08, 34.09], [0.55, 6.87, 33.82], [-0.72, 7.3, 32.25], [-2.14, 3.91, 30.45], [-0.75, 0.94, 32.29], [-6.46, 7.26, 50.2], [-6.47, 5.13, 50.46], [-4.45, 3.67, 50.46], [-5.46, 4.4, 48.75], [-3.47, 5.12, 48.59], [-3.49, 9.4, 48.58], [-4.46, 10.11, 46.7], [-6.42, 5.1, 46.77], [-4.47, 3.68, 46.77], [-5.46, 4.4, 44.94], [-1.45, 7.96, 44.94], [-5.48, 6.55, 44.94], [-4.46, 10.11, 43.12], [-6.44, 5.11, 43.12], [-4.48, 3.69, 43.12], [-5.46, 4.4, 41.3], [-1.45, 7.96, 41.3], [-3.48, 9.4, 41.3], [-4.46, 10.11, 39.47], [-6.44, 5.11, 39.47], [-4.48, 3.69, 39.47], [-5.46, 4.4, 37.65], [-1.45, 7.96, 37.65], [-3.48, 9.4, 37.65], [-4.46, 10.07, 35.89], [-6.36, 5.06, 35.85], [-4.42, 3.64, 35.72], [-5.49, 4.44, 33.87], [-1.66, 7.95, 34.02], [-3.55, 9.55, 34.0], [-4.61, 10.22, 32.39], [-6.62, 5.17, 32.05], [-4.35, 3.61, 32.28]], "largest_force_eV_per_A": 0.067}, "notes_on_the_results": {"warnings": ["In the slab of HfO₂, the elements' potentials have shifted from the bulk's by amounts that differ by 0.30 eV, and their mean places its edges.", "The joined cell has rearranged, moving an atom of O in HfO₂ by 2.4 Å, and another search could end elsewhere.", "The crystals have begun to react or mix, and the values include that. These atoms have lost at least half of their shortest bonds to their own crystal, and are bonded to the other: 1 O of HfO₂ (from Hf to Ga)."]}, "run_times": ["structure search with the learned potential PET-MAD and D3 (204 atoms): 806 s on 16 vCPUs (AMD EPYC).", "r²SCAN+rVV10 potentials and edges of a bulk crystal in our DFT code, 2 runs (3 to 4 atoms): 5 to 7 s each on 16 vCPUs (AMD EPYC, Intel Xeon).", "HSE06 band edges of a bulk crystal in our DFT code, 2 runs (3 to 4 atoms): 8 s each on 16 vCPUs (AMD EPYC, Intel Xeon).", "r²SCAN+rVV10 relaxation of a slab in our DFT code, 5 runs (72 to 204 atoms): 40 to 898 s each on 16 vCPUs (AMD EPYC).", "r²SCAN+rVV10 single point of a slab in our DFT code, 5 runs (72 to 204 atoms): 32 to 452 s each on 16 vCPUs (AMD EPYC, Intel Xeon)."]}